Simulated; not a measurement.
{"formula": "K3Al(PO4)2", "space_group": "C2/m", "property": "effective masses", "method": {"name": "r²SCAN without spin–orbit coupling or phonons, as the bare bands' conductivity masses, averaged over each edge's carriers at 300 K", "program": "The DFT code and BoltzTraP2 26.3.1", "known_error": "In our tests against HSE06 with spin–orbit coupling, r²SCAN's mean masses were 8% off for the electrons of 12 semiconductors and 13% off for the holes of nine, which were mostly too light."}, "notes": ["A carrier's mass is the harmonic mean over directions.", "The distance to the next band is the least at one k-point, among the states within 0.1 eV of the edge.", "Values are capped at 50 mₑ. A heavier mass is only rough, and the interpolation's noise can make it far too light.", "Coordinates of k are in the reciprocal axes of the conventional cell.", "The remaining notes are on the crystal's structure and ground state.", "The gap in r²SCAN is typically 20 to 30% too narrow, by our tests."], "structure": {"cell": {"a": 8.901, "b": 5.197, "c": 7.739, "beta": 90.73}, "sites": [["K", "2a", 0, 0, 0], ["K", "4i", 0.3107, 0, 0.2296], ["Al", "2c", 0, 0, 0.5], ["P", "4i", 0.3465, 0, 0.6987], ["O", "4i", 0.2025, 0, 0.588], ["O", "4i", 0.3078, 0, 0.89], ["O", "8j", 0.0575, 0.2569, 0.3372]], "relaxed_in": "r²SCAN", "starting_structure": "a guess, made by putting other elements into another crystal's structure, and relaxing or resizing it with learned potentials"}, "values": {"electron_mass_mₑ": 0.51, "electron_masses_by_direction_mₑ": {"along b": 0.48, "at 10° from the normal to the bc plane": 0.5, "at 10° from c": 0.54}, "electron_density_of_states_mass_mₑ": 0.5, "effective_density_of_conduction_states_at_300_K_per_cm3": 8.9e+18, "conduction_bottom_at": "Γ", "distance_to_the_next_conduction_band_eV": 1.77, "hole_mass_mₑ": 2.2, "hole_masses_by_direction_mₑ": {"at 18° from [10−1]": 1.3, "along b": 1.7, "at 10° from [101]": "over 50"}, "hole_density_of_states_mass_mₑ": 4.4, "effective_density_of_valence_states_at_300_K_per_cm3": 2.3e+20, "valence_top_at": "zone-boundary point k = (1, 0, 0)", "distance_to_the_next_valence_band_eV": 0.18}, "ground_state": {"method": "r²SCAN", "program": "dft", "energy_above_hull_meV_per_atom": 2, "magnetic_order": "none"}, "notes_on_the_results": {"notes": ["Holes, whose edge lies at the zone-boundary point k = (1, 0, 0): 1.28 mₑ at 18° from [10−1], 1.69 along b and 77 at 10° from [101], with a harmonic mean of 2.16. Their density-of-states mass, with all bands and valleys, is 4.41 mₑ. At the edge's own wavevector, the next band lies 0.27 eV lower. Among the states within 0.1 eV of the edge, that vertical distance falls to about 0.18 eV.", "The remaining notes are on the crystal's structure and ground state.", "The crystal's relaxation began in space group P2_1/m with 28 atoms in the primitive cell, and ended within 0.03 Å of the higher symmetry of space group C2/m."]}, "run_times": {"this_property": ["r²SCAN single point with band energies, 5 runs (14 atoms, 63 k-points): from 13 s (bands at 85 k-points) to 20 s (bands at 320 k-points) on 16 vCPUs (Intel Xeon), summing to 83 s.", "BoltzTraP2, band interpolation and Boltzmann transport (14 atoms, 5 bands, 600 irreducible k-points): 7 s on 4 vCPUs (Intel Xeon).", "Together these used 23 vCPU-minutes."]}}